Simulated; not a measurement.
{"material": "I4/m Ti₅Te₄(100) on Cm ScAl₃N₄(010) [wurtzite (11-20)]", "family": "metals on semiconductors and insulators", "design": {"substrate": "ScAl3N4", "film": "Ti5Te4", "fit": 1}, "method": "One abrupt interface between two stoichiometric slabs in vacuum, at 0 K, with the film strained to the substrate. Indices are on the axes of each space group's standard setting. Each crystal was relaxed beforehand in r²SCAN+rVV10 in VASP. The learned potential PET-MAD ranked its faces and endings, and with D3 chose the arrangement, and but for magnetic metals and some other magnets set the film's thinning and inner displacements and each slab's far face, which DFT holds as they are. r²SCAN+rVV10 in our DFT code (PAW, 480 eV, dipole correction) relaxed up to 6 Å on each side of the interface, and the same atoms of each slab alone, for up to three pairs of endings. The values are those of the pair with the highest work of separation less the cost of its two cuts, which is the potential's less what the bare slabs gain in DFT. Band edges are those of the unstrained bulk crystals in HSE06, plus any spin–orbit shift from r²SCAN in VASP, lined up by the atoms' potentials in each slab's middle, and followed to the interface along any field there.", "check_against_measurements": {"summary": "The barriers were compared with published measurements on 249 pairs, whatever face was measured and with a pair's two barriers related by its measured gap, and were 0.45 eV off for electrons and 0.53 for holes (root mean square), with the largest misses on wide gaps. Their differences between two substrates under one metal beat predicting none, though for electrons only narrowly without the gaps of over 5 eV, but those between two metals on one substrate didn't: they were 0.44 eV off against 0.38, though 70% of those measured at 0.2 eV or more had the right sign. The works were compared with those of 62 pairs, mostly from liquid drops on ceramics or glass and then raised by 28% (the median by which the solid metals' calculated surface energies exceed their liquids' measured surface tensions), and were 0.76 J/m² too high on average, most of all on nitrides, SiC and diamond, and their differences were worse than predicting none (1.04 against 0.54 J/m²). The dipole is unchecked. Where two metals' barriers were calculated to differ by 0.65 eV or more, the measured difference was typically a third of that, so a ranking of metals is the calculation's, and may not hold in real contacts. The 25 electron barriers that were calculated at 0.6 eV or less, with 1.5 eV or more for holes, were 0.5 eV too low on average. About a fifth of the library was added after this comparison: most of its magnets, ordered alloys and semimetals, every crystal of over 24 atoms, and those with Pr, Nd or a noble gas. Eleven electron barriers with those metals, seven of them Cr's, were then 0.77 eV off, or 0.43 without Cr on BN, which was 2.2 eV too low. Three more were stopped unfinished.", "properties": {"electron barrier": {"bar": "missed, with an error in a change of substrate of 0.63 eV, against a bar of 0.40 and 1.31 for predicting no change", "least_change_taken_as_resolved": "0.65 eV"}, "hole barrier": {"bar": "missed, with an error in a change of substrate of 0.80 eV, against a bar of 0.40 and 1.71 for predicting no change", "least_change_taken_as_resolved": "0.8 eV"}}, "failed": {"a barrier's change between two metals on one substrate": "an error of 0.44 eV, against a bar of 0.40 and 0.38 for predicting no change", "work of separation": "an error in a change of 1.04 J/m², against a bar of 0.45 and 0.54 for predicting no change"}}, "known_limit": "Against measurements of liquid metals on crystals with a gap, this method's works of separation did worse than predicting no change. They are those of ideal, clean faces, and can be many times the measured ones, above all on diamond, SiC and nitrides. Our DFT code often warns that a k-mesh, which is shifted off Γ, lacks the crystal's symmetry. For 107 bulk crystals with that warning, the HSE06 gaps were within 0.1 eV of VASP's. Its effect on the slabs is untested.", "warnings": ["ScAl₃N₄ is a small ordered cell, which stands for a crystal whose mixed atoms are usually disordered. Its gap and band edges may differ from a random one's by a few tenths of an eV.", "Nothing tests how far the two crystals would react in time, or whether this interface could be grown. Other faces, endings or oxygen contents can give very different values."], "caution": "Some of these results are doubtful; see the notes after them.", "substrate": {"formula": "ScAl3N4", "space_group": "Cm", "lattice_lengths_A": [11.554, 3.202, 5.592], "face": "(010)", "cells_in_the_ending": 1, "outer_planes_before_relaxing": "ScAl₃N₄, ScAl₃N₄ at 1.6 Å", "on_the_relaxed_bare_face": "each element's outermost atom lies at a depth of 0.0 Å for Sc, 0.1 Å for N and 0.4 Å for Al", "hse06_gap_eV": 5.04, "r2scan_rvv10_gap_without_spin_orbit_coupling_eV": 4.23, "spin_orbit_coupling_included": false, "bare_ionisation_energy_eV": 6.02, "bare_electron_affinity_eV": 0.98}, "film": {"formula": "Ti5Te4", "space_group": "I4/m", "lattice_lengths_A": [10.152, 10.152, 3.738], "face": "(100)", "cells_in_the_ending": 1, "outer_planes_before_relaxing": "Te, Ti at 0.9 Å, Ti at 1.6 Å, Te at 2.2 Å", "on_the_relaxed_bare_face": "each element's outermost atom lies at a depth of 0.0 Å for Te and 1.1 Å for Ti", "note": "The lattice lengths are the unstrained crystal's, and the bare levels the strained film's.", "bare_work_function_eV": 3.77}, "fit": "3 cells of Ti₅Te₄(100) on 2 of ScAl₃N₄(010), with [010] along [101], in 113.1 Å² and 273 atoms; the film is strained by −0.3% and −0.4% in the plane and +0.5% along its normal", "values": {"electron_barrier_eV": 2.13, "hole_barrier_eV": 2.91, "work_of_separation_J_per_m2": 0.55, "shortest_distance_across_A": 2.01, "interface_dipole_eV": 0.65}, "standard_errors": {}, "definitions": {"electron_barrier_eV": "The substrate's conduction edge less the Fermi level.", "hole_barrier_eV": "The Fermi level less the substrate's valence edge.", "work_of_separation_J_per_m2": "The energy to part the interface into two relaxed slabs, with the film still strained.", "shortest_distance_across_A": "The shortest distance between an atom of the substrate and one of the film.", "interface_dipole_eV": "How far joining raises the film's levels against the substrate's, from where a common vacuum level puts them."}, "search": ["the learned potential PET-MAD, with D3's dispersion, relaxed 32 placings, and has a work of separation of 0.61 J/m² for this one", "ScAl₃N₄ ends, before relaxing and in one cell of its face, in ScAl₃N₄, ScAl₃N₄ at 1.6 Å", "Ti₅Te₄ ends, before relaxing and in one cell of its face, in Te, Ti at 0.9 Å, Ti at 1.6 Å, Te at 2.2 Å", "ScAl₃N₄'s indices are on its ordered cell's axes, and its (010) is the (11-20) face of its parent wurtzite"], "other_endings": [], "bonding": "shortest distance across 2.01 Å (Ti–N, the film's atom first); contacts within 1.17 times their covalent radii and 0.7 Å of both atoms' shortest: Ti–N 3.5 per nm² at 2.01–2.60 Å, Ti–Al 1.8 per nm² at 2.69–2.88 Å, Te–Al 1.8 per nm² at 2.73–2.79 Å, Te–Sc 2.7 per nm² at 3.01–3.23 Å, Ti–Sc 0.9 per nm² at 3.66 Å", "structure": {"cell_A": [[0.0, 10.111, 0.0], [-11.184, 0.0, 0.0], [0.0, 0.0, 50.4]], "symbols": "Sc Al Al Al N N N N Sc Al Al Al N N N N Sc Al Al Al N N N N Sc Al Al Al N N N N Sc Al Al Al N N N N Sc Al Al Al N N N N Sc Al Al Al N N N N Sc Al Al Al N N N N Sc Al Al Al N N N N Sc Al Al Al N N N N Sc Al Al Al N N N N Sc Al Al Al N N N N Sc Al Al Al N N N N Sc Al Al Al N N N N Sc Al Al Al N N N N Sc Al Al Al N N N N Sc Al Al Al N N N N Sc Al Al Al N N N N Sc Al Al Al N N N N Sc Al Al Al N N N N Sc Al Al Al N N N N Sc Al Al Al N N N N Sc Al Al Al N N N N Sc Al Al Al N N N N Te Ti Ti Te Ti Te Ti Ti Te Te Ti Ti Te Ti Te Ti Ti Te Te Ti Ti Te Ti Te Ti Ti Te Te Ti Ti Te Ti Te Ti Ti Te Te Ti Ti Te Ti Te Ti Ti Te Te Ti Ti Te Ti Te Ti Ti Te Te Ti Ti Te Ti Te Ti Ti Te Te Ti Ti Te Ti Te Ti Ti Te Te Ti Ti Te Ti Te Ti Ti Te", "substrate_atoms": 192, "positions_from_the_learned_potential_A": [[-2.88, 4.99, 7.42], [-1.11, 2.71, 8.0], [-2.58, 0.13, 7.87], [-1.18, 7.66, 7.9], [-0.95, 4.47, 7.7], [-2.73, 1.93, 7.78], [-1.04, 9.41, 7.5], [-2.81, 6.93, 7.78], [-5.57, 10.06, 9.09], [-3.72, 7.6, 9.24], [-5.61, 5.1, 9.19], [-3.76, 2.55, 9.24], [-3.59, 9.51, 9.23], [-5.59, 7.06, 9.25], [-3.86, 4.41, 9.11], [-5.59, 2.03, 9.29], [-2.82, 5.04, 10.77], [-0.91, 2.62, 10.88], [-2.75, 0.04, 10.84], [-0.96, 7.6, 10.86], [-0.82, 4.52, 10.84], [-2.77, 2.01, 10.84], [-1.01, 9.48, 10.77], [-2.81, 7.12, 10.86], [-5.59, 10.11, 12.42], [-3.69, 7.68, 12.42], [-5.56, 5.11, 12.42], [-3.73, 2.54, 12.42], [-3.59, 9.58, 12.42], [-5.55, 7.07, 12.42], [-3.83, 4.41, 12.42], [-5.59, 2.08, 12.42], [-2.79, 5.05, 14.03], [-0.89, 2.63, 14.03], [-2.76, 0.05, 14.03], [-0.93, 7.6, 14.03], [-0.8, 4.53, 14.03], [-2.76, 2.01, 14.03], [-1.04, 9.47, 14.03], [-2.79, 7.13, 14.03], [-5.59, 10.11, 15.63], [-3.69, 7.68, 15.63], [-5.56, 5.11, 15.63], [-3.73, 2.54, 15.63], [-3.59, 9.58, 15.63], [-5.55, 7.07, 15.63], [-3.83, 4.41, 15.63], [-5.59, 2.08, 15.63], [-2.79, 5.05, 17.23], [-0.89, 2.63, 17.23], [-2.76, 0.05, 17.23], [-0.93, 7.6, 17.23], [-0.8, 4.53, 17.23], [-2.76, 2.01, 17.23], [-1.04, 9.47, 17.23], [-2.79, 7.13, 17.23], [-5.59, 10.11, 18.83], [-3.69, 7.68, 18.83], [-5.56, 5.11, 18.83], [-3.73, 2.54, 18.83], [-3.59, 9.58, 18.83], [-5.55, 7.07, 18.83], [-3.83, 4.41, 18.83], [-5.59, 2.08, 18.83], [-2.81, 5.03, 20.46], [-0.91, 2.62, 20.37], [-2.75, 0.04, 20.4], [-0.94, 7.61, 20.4], [-0.81, 4.53, 20.43], [-2.77, 2.02, 20.42], [-1.02, 9.48, 20.48], [-2.79, 7.1, 20.4], [-5.61, 10.07, 22.1], [-3.7, 7.65, 21.94], [-5.56, 5.12, 22.04], [-3.77, 2.55, 21.97], [-3.62, 9.55, 21.96], [-5.57, 7.07, 22.01], [-3.82, 4.42, 22.16], [-5.6, 2.05, 22.01], [-2.86, 4.98, 23.84], [-0.94, 2.55, 23.48], [-2.82, 10.11, 23.56], [-0.98, 7.56, 23.59], [-0.87, 4.45, 23.64], [-2.79, 1.98, 23.56], [-1.13, 9.4, 23.74], [-2.81, 7.03, 23.57], [-5.78, 10.07, 25.43], [-3.96, 7.77, 24.79], [-5.58, 5.15, 25.22], [-3.87, 2.42, 24.99], [-3.91, 9.55, 24.95], [-5.53, 6.96, 25.08], [-3.89, 4.21, 25.68], [-5.67, 2.07, 25.14], [-8.47, 4.99, 7.42], [-6.7, 2.71, 8.0], [-8.17, 0.13, 7.87], [-6.78, 7.66, 7.9], [-6.54, 4.47, 7.7], [-8.33, 1.93, 7.78], [-6.63, 9.41, 7.5], [-8.4, 6.93, 7.78], [-11.16, 10.06, 9.09], [-9.32, 7.6, 9.24], [-0.02, 5.1, 9.19], [-9.35, 2.55, 9.24], [-9.18, 9.51, 9.23], [-11.18, 7.06, 9.25], [-9.46, 4.41, 9.11], [-11.18, 2.03, 9.29], [-8.41, 5.04, 10.77], [-6.5, 2.62, 10.88], [-8.34, 0.04, 10.84], [-6.55, 7.6, 10.86], [-6.41, 4.52, 10.84], [-8.36, 2.01, 10.84], [-6.6, 9.48, 10.77], [-8.4, 7.12, 10.86], [-11.18, 10.11, 12.42], [-9.28, 7.68, 12.42], [-11.15, 5.11, 12.42], [-9.32, 2.54, 12.42], [-9.19, 9.58, 12.42], [-11.14, 7.07, 12.42], [-9.43, 4.41, 12.42], [-11.18, 2.08, 12.42], [-8.39, 5.05, 14.03], [-6.48, 2.63, 14.03], [-8.35, 0.05, 14.03], [-6.53, 7.6, 14.03], [-6.39, 4.53, 14.03], [-8.35, 2.01, 14.03], [-6.63, 9.47, 14.03], [-8.39, 7.13, 14.03], [-11.18, 10.11, 15.63], [-9.28, 7.68, 15.63], [-11.15, 5.11, 15.63], [-9.32, 2.54, 15.63], [-9.19, 9.58, 15.63], [-11.14, 7.07, 15.63], [-9.43, 4.41, 15.63], [-11.18, 2.08, 15.63], [-8.39, 5.05, 17.23], [-6.48, 2.63, 17.23], [-8.35, 0.05, 17.23], [-6.53, 7.6, 17.23], [-6.39, 4.53, 17.23], [-8.35, 2.01, 17.23], [-6.63, 9.47, 17.23], [-8.39, 7.13, 17.23], [-11.18, 10.11, 18.83], [-9.28, 7.68, 18.83], [-11.15, 5.11, 18.83], [-9.32, 2.54, 18.83], [-9.19, 9.58, 18.83], [-11.14, 7.07, 18.83], [-9.43, 4.41, 18.83], [-11.18, 2.08, 18.83], [-8.4, 5.03, 20.46], [-6.49, 2.61, 20.41], [-8.35, 0.05, 20.41], [-6.54, 7.61, 20.4], [-6.39, 4.52, 20.45], [-8.35, 2.02, 20.42], [-6.62, 9.48, 20.46], [-8.38, 7.1, 20.41], [-0.02, 10.1, 22.12], [-9.3, 7.65, 21.94], [-11.17, 5.09, 22.02], [-9.36, 2.54, 21.96], [-9.22, 9.55, 21.99], [-11.17, 7.04, 22.0], [-9.43, 4.42, 22.15], [-0.02, 2.07, 21.91], [-8.41, 4.99, 23.81], [-6.52, 2.6, 23.56], [-8.43, 0.01, 23.61], [-6.56, 7.58, 23.62], [-6.41, 4.5, 23.65], [-8.34, 2.0, 23.54], [-6.7, 9.46, 23.75], [-8.38, 7.04, 23.56], [-0.11, 10.0, 25.4], [-9.52, 7.73, 24.81], [-11.11, 5.15, 25.07], [-9.47, 2.46, 24.93], [-9.39, 9.48, 25.07], [-11.12, 6.94, 25.04], [-9.54, 4.26, 25.53], [-11.1, 1.75, 24.74], [-7.77, 3.24, 42.98], [-9.64, 1.54, 41.81], [-9.63, 4.3, 41.2], [-7.77, 9.88, 40.74], [-7.77, 2.61, 40.05], [-7.77, 5.53, 39.53], [-9.63, 0.69, 38.83], [-9.63, 3.91, 38.2], [-9.64, 8.25, 37.81], [-7.77, 2.03, 37.24], [-7.77, 6.41, 36.89], [-7.77, 9.55, 36.24], [-9.63, 4.83, 35.58], [-9.63, 7.66, 34.99], [-9.63, 0.39, 34.4], [-7.77, 5.78, 33.74], [-0.31, 8.92, 33.09], [-7.8, 3.26, 32.59], [-9.62, 7.05, 32.15], [-9.73, 1.34, 31.79], [-9.57, 4.59, 30.86], [-7.85, 9.87, 30.47], [-7.79, 2.68, 29.78], [-7.57, 5.33, 28.76], [-9.95, 1.08, 29.02], [-9.54, 3.97, 27.53], [-8.06, 1.46, 27.12], [-0.31, 3.24, 42.98], [-2.18, 1.54, 41.81], [-2.18, 4.3, 41.2], [-0.31, 9.88, 40.74], [-0.31, 2.61, 40.05], [-0.31, 5.53, 39.53], [-2.18, 0.69, 38.83], [-2.17, 3.91, 38.2], [-2.18, 8.25, 37.81], [-0.31, 2.03, 37.24], [-0.31, 6.41, 36.89], [-0.31, 9.55, 36.24], [-2.18, 4.83, 35.58], [-2.18, 7.66, 34.99], [-2.18, 0.39, 34.4], [-0.31, 5.78, 33.74], [-4.04, 8.92, 33.09], [-0.29, 3.31, 32.66], [-2.19, 7.05, 32.16], [-2.07, 1.34, 31.83], [-2.17, 4.57, 30.92], [-0.29, 9.61, 30.56], [-0.24, 2.95, 29.94], [-0.3, 5.56, 28.84], [-1.88, 1.09, 29.18], [-2.84, 3.87, 27.37], [-0.53, 2.35, 27.22], [-4.04, 3.24, 42.98], [-5.91, 1.54, 41.81], [-5.9, 4.3, 41.2], [-4.04, 9.88, 40.74], [-4.04, 2.61, 40.05], [-4.04, 5.53, 39.53], [-5.9, 0.69, 38.83], [-5.9, 3.91, 38.2], [-5.91, 8.25, 37.81], [-4.04, 2.03, 37.24], [-4.04, 6.41, 36.89], [-4.04, 9.55, 36.24], [-5.91, 4.83, 35.58], [-5.91, 7.66, 34.99], [-5.91, 0.39, 34.4], [-4.04, 5.78, 33.74], [-7.77, 8.92, 33.09], [-4.04, 3.27, 32.57], [-5.91, 7.06, 32.13], [-5.95, 1.36, 31.75], [-5.96, 4.55, 30.91], [-4.01, 9.89, 30.52], [-4.1, 2.71, 29.75], [-4.06, 5.52, 29.1], [-5.96, 0.89, 28.88], [-5.78, 3.12, 26.98], [-3.73, 1.13, 27.35]], "relaxed_positions_A": [[-2.88, 4.99, 7.42], [-1.11, 2.71, 8.0], [-2.58, 0.13, 7.87], [-1.18, 7.66, 7.9], [-0.95, 4.47, 7.7], [-2.73, 1.93, 7.78], [-1.04, 9.41, 7.5], [-2.81, 6.93, 7.78], [-5.57, 10.06, 9.09], [-3.72, 7.6, 9.24], [-5.61, 5.1, 9.19], [-3.76, 2.55, 9.24], [-3.59, 9.51, 9.23], [-5.59, 7.06, 9.25], [-3.86, 4.41, 9.11], [-5.59, 2.03, 9.29], [-2.82, 5.04, 10.77], [-0.91, 2.62, 10.88], [-2.75, 0.04, 10.84], [-0.96, 7.6, 10.86], [-0.82, 4.52, 10.84], [-2.77, 2.01, 10.84], [-1.01, 9.48, 10.77], [-2.81, 7.12, 10.86], [-5.59, 10.11, 12.42], [-3.69, 7.68, 12.42], [-5.56, 5.11, 12.42], [-3.73, 2.54, 12.42], [-3.59, 9.58, 12.42], [-5.55, 7.07, 12.42], [-3.83, 4.41, 12.42], [-5.59, 2.08, 12.42], [-2.79, 5.05, 14.03], [-0.89, 2.63, 14.03], [-2.76, 0.05, 14.03], [-0.93, 7.6, 14.03], [-0.8, 4.53, 14.03], [-2.76, 2.01, 14.03], [-1.04, 9.47, 14.03], [-2.79, 7.13, 14.03], [-5.59, 10.11, 15.63], [-3.69, 7.68, 15.63], [-5.56, 5.11, 15.63], [-3.73, 2.54, 15.63], [-3.59, 9.58, 15.63], [-5.55, 7.07, 15.63], [-3.83, 4.41, 15.63], [-5.59, 2.08, 15.63], [-2.79, 5.05, 17.23], [-0.89, 2.63, 17.23], [-2.76, 0.05, 17.23], [-0.93, 7.6, 17.23], [-0.8, 4.53, 17.23], [-2.76, 2.01, 17.23], [-1.04, 9.47, 17.23], [-2.79, 7.13, 17.23], [-5.59, 10.11, 18.83], [-3.69, 7.68, 18.83], [-5.56, 5.11, 18.83], [-3.73, 2.54, 18.83], [-3.59, 9.58, 18.83], [-5.55, 7.07, 18.83], [-3.83, 4.41, 18.83], [-5.59, 2.08, 18.83], [-2.82, 5.01, 20.49], [-0.91, 2.62, 20.37], [-2.75, 0.05, 20.41], [-0.94, 7.61, 20.42], [-0.82, 4.53, 20.42], [-2.78, 2.03, 20.42], [-1.01, 9.49, 20.48], [-2.79, 7.09, 20.4], [-5.62, 10.04, 22.14], [-3.71, 7.64, 21.94], [-5.58, 5.12, 22.06], [-3.78, 2.53, 21.99], [-3.62, 9.54, 21.94], [-5.58, 7.08, 22.01], [-3.84, 4.41, 22.17], [-5.61, 2.02, 22.01], [-2.88, 4.96, 23.88], [-0.95, 2.55, 23.47], [-2.84, 10.1, 23.56], [-1.0, 7.52, 23.6], [-0.9, 4.44, 23.62], [-2.8, 1.96, 23.55], [-1.16, 9.36, 23.73], [-2.83, 7.0, 23.56], [-5.81, 10.08, 25.45], [-3.98, 7.76, 24.8], [-5.61, 5.1, 25.29], [-3.87, 2.38, 25.02], [-3.95, 9.55, 24.92], [-5.53, 6.92, 25.07], [-3.86, 4.17, 25.7], [-5.67, 2.04, 25.13], [-8.47, 4.99, 7.42], [-6.7, 2.71, 8.0], [-8.17, 0.13, 7.87], [-6.78, 7.66, 7.9], [-6.54, 4.47, 7.7], [-8.33, 1.93, 7.78], [-6.63, 9.41, 7.5], [-8.4, 6.93, 7.78], [-11.16, 10.06, 9.09], [-9.32, 7.6, 9.24], [-0.02, 5.1, 9.19], [-9.35, 2.55, 9.24], [-9.18, 9.51, 9.23], [-11.18, 7.06, 9.25], [-9.46, 4.41, 9.11], [-11.18, 2.03, 9.29], [-8.41, 5.04, 10.77], [-6.5, 2.62, 10.88], [-8.34, 0.04, 10.84], [-6.55, 7.6, 10.86], [-6.41, 4.52, 10.84], [-8.36, 2.01, 10.84], [-6.6, 9.48, 10.77], [-8.4, 7.12, 10.86], [-11.18, 10.11, 12.42], [-9.28, 7.68, 12.42], [-11.15, 5.11, 12.42], [-9.32, 2.54, 12.42], [-9.19, 9.58, 12.42], [-11.14, 7.07, 12.42], [-9.43, 4.41, 12.42], [-11.18, 2.08, 12.42], [-8.39, 5.05, 14.03], [-6.48, 2.63, 14.03], [-8.35, 0.05, 14.03], [-6.53, 7.6, 14.03], [-6.39, 4.53, 14.03], [-8.35, 2.01, 14.03], [-6.63, 9.47, 14.03], [-8.39, 7.13, 14.03], [-11.18, 10.11, 15.63], [-9.28, 7.68, 15.63], [-11.15, 5.11, 15.63], [-9.32, 2.54, 15.63], [-9.19, 9.58, 15.63], [-11.14, 7.07, 15.63], [-9.43, 4.41, 15.63], [-11.18, 2.08, 15.63], [-8.39, 5.05, 17.23], [-6.48, 2.63, 17.23], [-8.35, 0.05, 17.23], [-6.53, 7.6, 17.23], [-6.39, 4.53, 17.23], [-8.35, 2.01, 17.23], [-6.63, 9.47, 17.23], [-8.39, 7.13, 17.23], [-11.18, 10.11, 18.83], [-9.28, 7.68, 18.83], [-11.15, 5.11, 18.83], [-9.32, 2.54, 18.83], [-9.19, 9.58, 18.83], [-11.14, 7.07, 18.83], [-9.43, 4.41, 18.83], [-11.18, 2.08, 18.83], [-8.4, 5.01, 20.49], [-6.49, 2.61, 20.42], [-8.36, 0.05, 20.43], [-6.54, 7.61, 20.41], [-6.39, 4.52, 20.44], [-8.36, 2.03, 20.42], [-6.62, 9.49, 20.46], [-8.38, 7.09, 20.4], [-0.02, 10.09, 22.17], [-9.3, 7.64, 21.96], [-11.18, 5.09, 22.03], [-9.37, 2.53, 21.98], [-9.22, 9.54, 21.98], [-11.17, 7.04, 22.0], [-9.43, 4.41, 22.16], [-0.02, 2.06, 21.89], [-8.43, 4.95, 23.86], [-6.53, 2.6, 23.57], [-8.45, -0.0, 23.63], [-6.58, 7.55, 23.64], [-6.43, 4.49, 23.64], [-8.35, 1.99, 23.55], [-6.73, 9.44, 23.77], [-8.4, 7.0, 23.56], [-0.13, 9.98, 25.39], [-9.55, 7.69, 24.84], [-11.21, 5.09, 25.15], [-9.49, 2.41, 24.96], [-9.42, 9.44, 25.05], [-11.15, 6.89, 25.04], [-9.6, 4.21, 25.54], [-11.09, 1.68, 24.66], [-7.84, 3.14, 43.04], [-9.71, 1.45, 41.87], [-9.7, 4.2, 41.26], [-7.84, 9.78, 40.8], [-7.84, 2.52, 40.11], [-7.84, 5.43, 39.59], [-9.7, 0.59, 38.89], [-9.7, 3.81, 38.26], [-9.71, 8.16, 37.87], [-7.84, 1.93, 37.3], [-7.84, 6.31, 36.95], [-7.84, 9.46, 36.3], [-9.71, 4.73, 35.64], [-9.71, 7.57, 35.05], [-9.71, 0.29, 34.46], [-7.84, 5.68, 33.8], [-0.38, 8.82, 33.15], [-7.86, 3.14, 32.7], [-9.69, 6.96, 32.2], [-9.75, 1.23, 31.88], [-9.65, 4.48, 31.03], [-7.88, 9.77, 30.56], [-7.93, 2.6, 29.85], [-7.8, 5.3, 28.95], [-9.9, 0.92, 29.07], [-9.64, 3.92, 27.52], [-8.06, 1.52, 27.18], [-0.38, 3.14, 43.04], [-2.25, 1.45, 41.87], [-2.25, 4.2, 41.26], [-0.38, 9.78, 40.8], [-0.38, 2.52, 40.11], [-0.38, 5.43, 39.59], [-2.25, 0.59, 38.89], [-2.25, 3.81, 38.26], [-2.25, 8.16, 37.87], [-0.38, 1.93, 37.3], [-0.39, 6.31, 36.95], [-0.38, 9.46, 36.3], [-2.25, 4.73, 35.64], [-2.25, 7.57, 35.05], [-2.25, 0.29, 34.46], [-0.39, 5.68, 33.8], [-4.11, 8.82, 33.15], [-0.38, 3.18, 32.73], [-2.26, 6.95, 32.2], [-2.18, 1.24, 31.88], [-2.22, 4.45, 30.97], [-0.34, 9.59, 30.66], [-0.29, 2.81, 29.97], [-0.43, 5.42, 28.91], [-1.95, 0.96, 29.23], [-2.76, 3.79, 27.36], [-0.52, 2.17, 27.3], [-4.11, 3.14, 43.04], [-5.98, 1.45, 41.87], [-5.98, 4.2, 41.26], [-4.11, 9.78, 40.8], [-4.11, 2.52, 40.11], [-4.11, 5.43, 39.59], [-5.97, 0.59, 38.89], [-5.97, 3.81, 38.26], [-5.98, 8.16, 37.87], [-4.11, 1.93, 37.3], [-4.11, 6.31, 36.95], [-4.11, 9.46, 36.3], [-5.98, 4.73, 35.64], [-5.98, 7.57, 35.05], [-5.98, 0.29, 34.46], [-4.11, 5.68, 33.8], [-7.84, 8.82, 33.15], [-4.11, 3.18, 32.63], [-5.98, 6.96, 32.19], [-5.99, 1.26, 31.84], [-6.08, 4.41, 30.98], [-4.09, 9.78, 30.58], [-4.12, 2.57, 29.82], [-4.2, 5.3, 29.08], [-6.04, 0.9, 28.99], [-5.78, 3.08, 27.06], [-3.8, 1.1, 27.43]], "largest_force_eV_per_A": 0.103}, "notes_on_the_results": {"warnings": ["The joined cell has rearranged, moving an atom of Ti in Ti₅Te₄ by 1.2 Å, and another search could end elsewhere."]}, "run_times": ["structure search with the learned potential PET-MAD and D3 (273 atoms): 792 s on 16 vCPUs (AMD EPYC).", "r²SCAN+rVV10 potentials and edges of a bulk crystal in our DFT code (8 atoms): 4 s on 16 vCPUs (AMD EPYC).", "HSE06 band edges of a bulk crystal in our DFT code (8 atoms): 8 s on 16 vCPUs (AMD EPYC).", "r²SCAN+rVV10 relaxation of a slab in our DFT code, 3 runs (81 to 273 atoms): 107 to 3,033 s each on 16 vCPUs (AMD EPYC).", "r²SCAN+rVV10 single point of a slab in our DFT code (273 atoms): 803 s on 60 vCPUs (Intel Xeon).", "r²SCAN+rVV10 single point of a slab in our DFT code, 2 runs (81 to 192 atoms): 166 to 304 s each on 16 vCPUs (AMD EPYC, Intel Xeon)."]}